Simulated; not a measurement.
{"series": "The 180° wall on (100), with the tetragonal pattern kept and the polar layers in register, moving so that each oxygen stays within its own tetrahedron of cations, with a proton bound to O, with a charge of +1, at (0.25, 0.75, 0.25) of the non-polar parent's cell, in a supercell of 192 sites", "what_changes": "the crystal", "about": "These values are gathered from the members' own records, and the series may have further members that aren't given here. A pair of members is compared in the methods that have both. The methods disagree on it if two put it in opposite orders, each by more than any stated margin, and it's otherwise too close to tell if one is within that margin. Signs are counted likewise. A percentage is null where the mean size is within the margin. Agreement between methods doesn't show that they're right.", "quantities": [{"quantity": "the defect's binding energy to the wall, in eV", "methods_and_checks": ["Plane-wave PAW DFT at 0 K in the DFT code. The structures are r²SCAN+rVV10's, and the other methods are single points on those, scaled to their own lattices. No measured binding energy was found. In cells of 1.5 to 2.25 times the area, those of 54 cases in wurtzites changed on average by 7% of their mean size (one more took another form), three in PbTiO₃ by 27% and nine in HfO₂ by 23%."], "members": [{"member": "HfO₂", "note": "In 1 of the 13 states, which are marked below, the proton is hopping between two oxygens. Their energies include that hop, so no binding, barrier or difference between the domains is given that would rest on them. A free wall's step shifts one domain by 0.7 Å against the other. The fixed cell hinders that, which favours places midway through a step. The clean barrier in this cell is 12% below that of the same wall in its narrowest cell, for equal areas.", "r²SCAN+rVV10": 0.007, "r²SCAN": 0.003, "PBEsol": 0.01, "LDA": 0.016, "HSE06": 0.005}, {"member": "Hf₀.₅Zr₀.₅O₂ (ordered, in planes that alternate along c)", "note": "In 1 of the 13 states, which are marked below, the proton is hopping between two oxygens. Their energies include that hop, so no binding, barrier or difference between the domains is given that would rest on them. A free wall's step shifts one domain by 0.6 Å against the other. The fixed cell hinders that, which favours places midway through a step. The clean barrier in this cell is 11% below that of the same wall in its narrowest cell, for equal areas.", "r²SCAN+rVV10": 0.065, "r²SCAN": 0.071, "PBEsol": 0.062, "LDA": 0.074, "HSE06": 0.065}, {"member": "ZrO₂", "note": "In 1 of the 13 states, which are marked below, the proton is hopping between two oxygens. Their energies include that hop, so no binding, barrier or difference between the domains is given that would rest on them. A free wall's step shifts one domain by 0.6 Å against the other. The fixed cell hinders that, which favours places midway through a step. The clean barrier in this cell is 16% below that of the same wall in its narrowest cell, for equal areas.", "r²SCAN+rVV10": -0.008, "r²SCAN": -0.008, "PBEsol": -0.003, "LDA": 0.004, "HSE06": -0.007}], "agreement": {"margin": 0.02, "all methods": {"on_each_member's_sign": {"agree": 1, "disagree": 0, "too_close_to_tell": 2}, "on_each_pair's_order": {"agree": 2, "disagree": 0, "too_close_to_tell": 1}}, "r²SCAN against r²SCAN+rVV10": {"on_each_member's_sign": {"agree": 1, "disagree": 0, "too_close_to_tell": 2}, "on_each_pair's_order": {"agree": 2, "disagree": 0, "too_close_to_tell": 1}, "mean_difference": 0.000667, "mean_absolute_difference_as_percent_of_the_mean_size": 12.5, "mean_absolute_difference_in_changes_between_members_as_percent_of_their_mean_size": 13.7}, "PBEsol against r²SCAN+rVV10": {"on_each_member's_sign": {"agree": 1, "disagree": 0, "too_close_to_tell": 2}, "on_each_pair's_order": {"agree": 2, "disagree": 0, "too_close_to_tell": 1}, "mean_difference": 0.00167, "mean_absolute_difference_as_percent_of_the_mean_size": 13.8, "mean_absolute_difference_in_changes_between_members_as_percent_of_their_mean_size": 11.0}, "LDA against r²SCAN+rVV10": {"on_each_member's_sign": {"agree": 1, "disagree": 0, "too_close_to_tell": 2}, "on_each_pair's_order": {"agree": 2, "disagree": 0, "too_close_to_tell": 1}, "mean_difference": 0.01, "mean_absolute_difference_as_percent_of_the_mean_size": 37.5, "mean_absolute_difference_in_changes_between_members_as_percent_of_their_mean_size": 4.1}, "HSE06 against r²SCAN+rVV10": {"on_each_member's_sign": {"agree": 1, "disagree": 0, "too_close_to_tell": 2}, "on_each_pair's_order": {"agree": 2, "disagree": 0, "too_close_to_tell": 1}, "mean_difference": -0.000333, "mean_absolute_difference_as_percent_of_the_mean_size": 3.8, "mean_absolute_difference_in_changes_between_members_as_percent_of_their_mean_size": 4.1}}}]}